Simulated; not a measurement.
{"property": "cleavage with guests", "host": "Cu", "host_structure": "fcc", "plane": "(1 1 1)", "guest": "Os on Cu sites", "coverage": "4.52 per nm², which is 1 in 4 of the plane's own cells", "series": ["The cleavage of fcc Cu on (1 1 1), with guests on Cu sites, 1 in 4 cells", "The cleavage of fcc Cu on (1 1 1), with Os on Cu sites"], "definition": "The guests lie in an ordered sheet at the cut. The work of separation is the energy to part the crystal at a cut, per unit area, and so is the sum of the two new faces' energies. The rigid one moves the two sides apart with no atom relaxed, and the traction is its slope with the opening. The relaxed work's change for each guest is the guest's energy on the new face less that in the crystal, which is the segregation energy in Rice and Wang's theory of embrittlement. A negative one weakens the crystal. The number of guests is fixed, as in a fast fracture, and every cell is neutral. The relaxed work takes them from their lowest form in the crystal to their lowest on a face, and the rigid one parts the crystal as it has relaxed around them. The rigid values are those of one cut. The cut one layer further along, or one that leaves the guests on the other half, can be weaker. Other defects of the same atoms in the crystal, such as an interstitial guest beside a vacancy, weren't searched, and may be lower. The z axis is the plane's normal, so a slab's upper face is (1 1 1).", "method": "r²SCAN in VASP 6.6.1 (a patched build), on 28 sites that are 14.4 Å thick, in a cell of 5.05 × 5.05 Å at 60°, with about 12.5 Å of vacuum once they're apart. The learned potential PET-MAD ranked the plane's cuts, of which r²SCAN's lowest was taken, and searched the clean faces for a reconstruction in this cell. It then relaxed the guest from the faces' outermost Cu sites, and from each sort of Cu site in the crystal, in 22 relaxations. r²SCAN relaxed the lowest forms, and every value and structure here is DFT's. In the crystal the plane's lattice and the cell's lean were held, and its height relaxed on the coarser mesh, so the traction at no opening isn't quite zero. Moments were tried with the guest in the crystal and on a face. Proposed forms in which a layer peels off, or a whole dense plane of a clean face slides onto other sites, were left out, since in a metastable crystal they begin another phase. The slab's middle, with 4 of its atoms, was held as in the crystal. The rest was relaxed on 36 k-points, and the energy is on 108 k-points, with Methfessel–Paxton smearing of 0.3 eV and, where its faces differ, a dipole correction. A relaxation had that only if the slab has a gap and its two vacuum levels differ by over 1 eV. The closed cell has the same points in the plane, and its cut was opened by lengthening its third vector, with fewer points along that as it opens, which can move the curve's tail by up to 3% of the work. All values are from plane waves to 600 eV and the PAW datasets Cu_GW and Os_sv_GW. Stresses were corrected for the basis's Pulay stress. The clean cells were run without spin. PBEsol, RPBE and r²SCAN+rVV10 repeated the key energies, and the traction at r²SCAN's peak, as single points on its structures, strained to their own lattices, but for r²SCAN+rVV10, which is on r²SCAN's. The other functionals had the starting moments of r²SCAN's magnetic states, and tried no others. Bader's charges are from critic2. Neighbours are listed out to 3.08 Å, or to 1.22 times the nearest one's distance if that is more, and gaps are those on the k-mesh. There is no spin–orbit coupling, zero-point motion or temperature.", "known_errors": "On the cases calculated so far, the main method missed its check against published measurements, most of them taken from abstracts or at second hand: against solutes' measured enthalpies of segregation to elements' surfaces, the sign was right in 63 of 69. The size was off by 85% (0.33 eV) at the median of 30, and typically 1.7 times the measured one, and the order was right in 87% of the pairs whose measurements differ by over 30%. In a few tests, a finer k-mesh, a thicker slab or single points in a second code, our DFT code, moved a guest's change in the relaxed work by about 0.01 eV, or under 1% of its cell's work. A harder search of 9 random cases moved none by over 0.01 eV. Those forms are included, but a face, or a guest on a site, may have a lower one too. The changes in the rigid work and the traction depend far more on the guest's form, and on how it lies to the cut: with N in AlN, two equally low forms give the first as 0.0 and −1.0 eV. ", "doubts": ["Some of these results are doubtful; see the notes after them."], "change_in_the_relaxed_work_eV_per_guest": {"r2SCAN": 0.5, "PBEsol": 0.52, "RPBE": 0.57, "r2SCAN+rVV10": 0.54}, "agreement_on_that_change": "The methods agree on the sign. They span 0.07 eV, or 13% of their mean size.", "change_in_the_relaxed_work_percent": {"r2SCAN": 11.5, "PBEsol": 11.4, "RPBE": 17.5, "r2SCAN+rVV10": 10.5}, "change_in_the_rigid_work_eV_per_guest": {"r2SCAN": 0.51, "PBEsol": 0.54, "RPBE": 0.61, "r2SCAN+rVV10": 0.55}, "change_in_the_peak_traction_percent": {"r2SCAN": 16.4, "PBEsol": 15.7, "RPBE": 21.6, "r2SCAN+rVV10": 15.9}, "agreement_on_the_traction's_change": "The methods agree on the sign. They span 5.9 percentage points, or 34% of their mean size.", "relaxed_work_of_separation_J_per_m2": {"with_guests": {"r2SCAN": 3.5, "PBEsol": 3.66, "RPBE": 2.61, "r2SCAN+rVV10": 4.12}, "clean": {"r2SCAN": 3.14, "PBEsol": 3.29, "RPBE": 2.22, "r2SCAN+rVV10": 3.72}}, "peak_traction_GPa": {"with_guests": {"r2SCAN": 25.9, "PBEsol": 27.4, "RPBE": 21.1, "r2SCAN+rVV10": 27.9}, "clean": {"r2SCAN": 22.2, "PBEsol": 23.7, "RPBE": 17.3, "r2SCAN+rVV10": 24.0}}, "cut": {"bonds_broken_in_the_cell": "12 Cu–Cu of 2.53 Å", "outermost_atoms": "4 Cu on both faces", "gap_between_its_atomic_planes_ang": 2.06}, "perfect_crystal_r2SCAN": {"space_group": "Fm-3m (225)", "conventional_cell_to_which_the_indices_refer": {"a_ang": 3.573}, "atoms": [{"element": "Cu", "neighbours_ang": "12 Cu at 2.527", "bader_charge_e": 0.0}]}, "guest_in_the_crystal_r2SCAN": {"distance_from_the_cut's_middle_ang": 1.05, "neighbours_ang": "6 Cu at 2.527, 6 Cu at 2.566", "bader_charge_e": -0.44, "expansion_along_the_normal_ang": 0.08, "starts_on_the_coarser_mesh": [{"start": "one of the search's", "ended": "as the one given"}], "structure": {"cell_ang": [[5.053, 0.0, 0.0], [2.527, 4.376, 0.0], [-2.527, -1.459, 14.526]], "atoms_ang": ["Cu 1.263 0.729 1.051", "Cu 2.524 1.457 3.127", "Cu 3.790 2.188 5.190", "Cu 5.052 2.917 7.256", "Cu 6.317 3.647 9.316", "Cu 7.574 4.373 11.382", "Cu 2.521 2.921 1.069", "Cu 3.790 3.650 3.127", "Cu 5.052 4.377 5.195", "Cu 6.317 5.107 7.256", "Cu 7.578 5.837 9.323", "Cu 8.844 6.571 11.382", "Cu 10.107 7.294 13.488", "Cu 3.790 0.723 1.069", "Cu 5.056 1.457 3.127", "Cu 6.317 2.187 5.195", "Cu 7.581 2.917 7.256", "Cu 8.844 3.644 9.323", "Cu 10.113 4.373 11.382", "Cu 11.370 5.106 13.488", "Cu 5.059 2.921 1.069", "Cu 6.317 3.647 3.135", "Cu 7.581 4.377 5.195", "Cu 8.844 5.106 7.261", "Cu 10.109 5.837 9.323", "Cu 11.370 6.565 11.399", "Cu 12.634 7.294 13.488", "Os 8.844 5.106 13.488"]}}, "guest_on_a_face_r2SCAN": {"face": "upper", "height_over_the_host's_outermost_atom_ang": -0.1, "neighbours_ang": "3 Cu at 2.512, 6 Cu at 2.529", "bader_charge_e": -0.42, "work_function_eV": {"upper_face": 5.09, "lower_face": 4.86}, "starts_on_the_coarser_mesh": [{"start": "one of the search's", "ended": "as the one given"}], "structure": {"cell_ang": [[5.053, 0.0, 0.0], [2.527, 4.376, 0.0], [0.0, 0.0, 24.9]], "atoms_ang": ["Cu 1.263 0.729 6.294", "Cu 2.526 1.458 8.337", "Cu 3.789 2.188 10.384", "Cu 5.053 2.917 12.439", "Cu 6.316 3.646 14.502", "Cu 7.573 4.372 16.551", "Cu 2.528 2.916 6.292", "Cu 3.789 3.646 8.337", "Cu 5.054 4.375 10.386", "Cu 6.316 5.105 12.439", "Cu 7.574 5.838 14.500", "Cu 8.843 6.571 16.551", "Cu 10.089 7.303 18.687", "Cu 3.789 0.731 6.292", "Cu 5.053 1.458 8.337", "Cu 6.316 2.188 10.386", "Cu 7.580 2.917 12.439", "Cu 8.843 3.640 14.500", "Cu 10.112 4.372 16.551", "Cu 11.370 5.086 18.687", "Cu 5.051 2.916 6.292", "Cu 6.316 3.646 8.335", "Cu 7.579 4.375 10.386", "Cu 8.843 5.105 12.439", "Cu 10.112 5.838 14.500", "Cu 11.370 6.564 16.593", "Cu 12.650 7.303 18.687", "Os 8.843 5.105 18.591"]}}, "clean_slab_r2SCAN": {"work_function_eV": 4.85, "largest_move_from_the_crystal's_sites_ang": 0.03}, "rigid_opening_with_guests_r2SCAN": {"columns": ["opening_ang", "energy_J_per_m2", "traction_GPa", "largest_moment_muB"], "rows": ["0 | 0.0 | 0.47 | –", "0.25 | 0.333 | 22.0 | –", "0.45 | 0.825 | 25.9 | –", "0.65 | 1.335 | 24.6 | –", "0.9 | 1.89 | 20.1 | 0.76", "1.4 | 2.661 | 11.6 | 0.96", "2.2 | 3.237 | 4.17 | 1.07", "apart | 3.515 | – | 1.1"]}, "rigid_opening_clean_r2SCAN": {"columns": ["opening_ang", "energy_J_per_m2", "traction_GPa"], "rows": ["0 | 0.0 | -0.19", "0.25 | 0.274 | 18.7", "0.45 | 0.694 | 22.2", "0.65 | 1.133 | 21.2", "0.9 | 1.622 | 17.8", "1.4 | 2.318 | 10.5", "2.2 | 2.866 | 4.09", "apart | 3.148 | –"]}, "notes_on_the_results": {"doubts": ["From either of two starts, a single point for PBEsol's value kept under half the moments of the state that it repeats, so it may be another magnetic state's.", "From either of two starts, a single point for RPBE's value kept under half the moments of the state that it repeats, so it may be another magnetic state's."]}, "run_times": ["r²SCAN relaxation of the crystal, in VASP (1 atoms): 227 s on 16 vCPUs (AMD EPYC).", "a search of cuts and their faces on the learned potential PET-MAD (7 atoms): 66 s on 16 vCPUs (Intel Xeon).", "r²SCAN relaxation of a slab, in VASP (7 atoms): 104 s on 16 vCPUs (AMD EPYC).", "r²SCAN relaxation of a slab, from a shake, in VASP (7 atoms): 236 s on 16 vCPUs (AMD EPYC).", "a search of faces in a wider cell on the learned potential PET-MAD (28 atoms): 185 s on 16 vCPUs (AMD EPYC).", "r²SCAN relaxation of a slab, in VASP, 2 runs (28 atoms): 208 to 602 s each on 32 vCPUs (AMD EPYC, Intel Xeon).", "r²SCAN relaxation of a slab, from a shake, in VASP (28 atoms): 1,334 s on 32 vCPUs (AMD EPYC).", "a search of a guest's sites on the learned potential PET-MAD (28 atoms): 73 s on 16 vCPUs (Intel Xeon).", "r²SCAN single point of the closed cell, in VASP, 3 runs (28 atoms): 262 to 1,011 s each on 32 vCPUs (AMD EPYC, Intel Xeon).", "r²SCAN single point of a slab, in VASP, 4 runs (28 atoms): 342 to 1,321 s each on 32 vCPUs (AMD EPYC).", "r²SCAN single point of a partly opened cut, in VASP, 12 runs (28 atoms): 322 to 7,661 s each on 32 vCPUs (AMD EPYC, Intel Xeon).", "PBEsol relaxation of the crystal, in VASP (1 atoms): 38 s on 16 vCPUs (AMD EPYC).", "PBEsol single point of the closed cell, in VASP, 2 runs (28 atoms): 387 to 480 s each on 32 vCPUs (AMD EPYC, Intel Xeon).", "PBEsol single point of a slab, in VASP, 5 runs (28 atoms): 281 to 1,815 s each on 32 vCPUs (AMD EPYC).", "PBEsol single point of a partly opened cut, in VASP, 2 runs (28 atoms): 206 to 401 s each on 32 vCPUs (AMD EPYC).", "RPBE relaxation of the crystal, in VASP (1 atoms): 43 s on 16 vCPUs (AMD EPYC).", "RPBE single point of the closed cell, in VASP, 2 runs (28 atoms): 441 to 797 s each on 32 vCPUs (AMD EPYC, Intel Xeon).", "RPBE single point of a slab, in VASP, 5 runs (28 atoms): 289 to 1,650 s each on 32 vCPUs (AMD EPYC, Intel Xeon).", "RPBE single point of a partly opened cut, in VASP, 2 runs (28 atoms): 268 to 313 s each on 32 vCPUs (AMD EPYC, Intel Xeon).", "r²SCAN+rVV10 single point of the closed cell, in VASP, 2 runs (28 atoms): 982 to 1,514 s each on 32 vCPUs (AMD EPYC).", "r²SCAN+rVV10 single point of a slab, in VASP, 4 runs (28 atoms): 476 to 1,382 s each on 32 vCPUs (AMD EPYC, Intel Xeon).", "r²SCAN+rVV10 single point of a partly opened cut, in VASP, 2 runs (28 atoms): 475 to 540 s each on 32 vCPUs (AMD EPYC).", "r²SCAN trial of moments, in VASP, 2 runs (28 atoms): 803 to 833 s each on 32 vCPUs (AMD EPYC, Intel Xeon).", "r²SCAN relaxation of the crystal with its guest, in VASP (28 atoms): 507 s on 32 vCPUs (AMD EPYC)."]}